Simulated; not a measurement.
{"material": "P6₃/mmc Cd(10-11) on I-4 Cu₂ZnGeTe₄(100)", "family": "metals on semiconductors and insulators", "design": {"substrate": "Cu2ZnGeTe4", "film": "Cd", "fit": 1}, "method": "One abrupt interface between two stoichiometric slabs in vacuum, at 0 K, with the film strained to the substrate. Indices are on the axes of each space group's standard setting. Each crystal was relaxed beforehand in r²SCAN+rVV10 in VASP. The learned potential PET-MAD ranked its faces and endings, and with D3 chose the arrangement, and but for magnetic metals and some other magnets set the film's thinning and inner displacements and each slab's far face, which DFT holds as they are. r²SCAN+rVV10 in our DFT code (PAW, 480 eV, dipole correction) relaxed up to 6 Å on each side of the interface, and the same atoms of each slab alone, for up to three pairs of endings. The values are those of the pair with the highest work of separation less the cost of its two cuts, which is the potential's less what the bare slabs gain in DFT. Band edges are those of the unstrained bulk crystals in HSE06, plus any spin–orbit shift from r²SCAN in VASP, lined up by the atoms' potentials in each slab's middle, and followed to the interface along any field there.", "check_against_measurements": {"summary": "The barriers were compared with published measurements on 249 pairs, whatever face was measured and with a pair's two barriers related by its measured gap, and were 0.45 eV off for electrons and 0.53 for holes (root mean square), with the largest misses on wide gaps. Their differences between two substrates under one metal beat predicting none, though for electrons only narrowly without the gaps of over 5 eV, but those between two metals on one substrate didn't: they were 0.44 eV off against 0.38, though 70% of those measured at 0.2 eV or more had the right sign. The works were compared with those of 62 pairs, mostly from liquid drops on ceramics or glass and then raised by 28% (the median by which the solid metals' calculated surface energies exceed their liquids' measured surface tensions), and were 0.76 J/m² too high on average, most of all on nitrides, SiC and diamond, and their differences were worse than predicting none (1.04 against 0.54 J/m²). The dipole is unchecked. Where two metals' barriers were calculated to differ by 0.65 eV or more, the measured difference was typically a third of that, so a ranking of metals is the calculation's, and may not hold in real contacts. The 25 electron barriers that were calculated at 0.6 eV or less, with 1.5 eV or more for holes, were 0.5 eV too low on average. About a fifth of the library was added after this comparison: most of its magnets, ordered alloys and semimetals, every crystal of over 24 atoms, and those with Pr, Nd or a noble gas. Eleven electron barriers with those metals, seven of them Cr's, were then 0.77 eV off, or 0.43 without Cr on BN, which was 2.2 eV too low. Three more were stopped unfinished.", "properties": {"electron barrier": {"bar": "missed, with an error in a change of substrate of 0.63 eV, against a bar of 0.40 and 1.31 for predicting no change", "least_change_taken_as_resolved": "0.65 eV"}, "hole barrier": {"bar": "missed, with an error in a change of substrate of 0.80 eV, against a bar of 0.40 and 1.71 for predicting no change", "least_change_taken_as_resolved": "0.8 eV"}}, "failed": {"a barrier's change between two metals on one substrate": "an error of 0.44 eV, against a bar of 0.40 and 0.38 for predicting no change", "work of separation": "an error in a change of 1.04 J/m², against a bar of 0.45 and 0.54 for predicting no change"}}, "warnings": ["Spin–orbit coupling may close or invert Cu₂ZnGeTe₄'s gap, which these edges don't allow for, so they may be out by a few tenths of an eV.", "Nothing tests how far the two crystals would react in time, or whether this interface could be grown. Other faces, endings or oxygen contents can give very different values."], "caution": "Some of these results are doubtful; see the notes after them.", "substrate": {"formula": "Cu2ZnGeTe4", "space_group": "I-4", "lattice_lengths_A": [5.994, 5.994, 11.93], "face": "(100)", "cells_in_the_ending": 1, "outer_planes_before_relaxing": "Te₂, Cu₂ZnGe at 1.6 Å, Te₄ at 3.1 Å (the cut goes through a plane of Te₄, and leaves it partly filled, with Te₂)", "on_the_relaxed_bare_face": "each element's outermost atom lies at a depth of 0.0 Å for Te, 1.5 Å for Zn, 1.7 Å for Ge and 1.8 Å for Cu", "hse06_gap_eV": 0.39, "r2scan_rvv10_gap_without_spin_orbit_coupling_eV": 0.04, "spin_orbit_coupling_included": true, "bare_ionisation_energy_eV": 4.71, "bare_electron_affinity_eV": 4.32}, "film": {"formula": "Cd", "space_group": "P6_3/mmc", "lattice_lengths_A": [2.981, 2.981, 5.549], "face": "(10-11)", "cells_in_the_ending": 1, "outer_planes_before_relaxing": "Cd, Cd at 0.4 Å, Cd at 2.3 Å, Cd at 2.7 Å", "note": "The lattice lengths are the unstrained crystal's, and the bare levels the strained film's.", "bare_work_function_eV": 3.92}, "fit": "4 cells of Cd(10-11) on 1 of Cu₂ZnGeTe₄(100), with [1-210] along [010], in 71.5 Å² and 104 atoms; the film is strained by +0.5% and −2.5% in the plane and +1.3% along its normal", "values": {"electron_barrier_eV": 0.05, "hole_barrier_eV": 0.34, "work_of_separation_J_per_m2": 0.93, "shortest_distance_across_A": 2.65, "interface_dipole_eV": -0.45}, "standard_errors": {"electron_barrier_eV": 0.2, "hole_barrier_eV": 0.2, "interface_dipole_eV": 0.2}, "definitions": {"electron_barrier_eV": "The substrate's conduction edge less the Fermi level.", "hole_barrier_eV": "The Fermi level less the substrate's valence edge.", "work_of_separation_J_per_m2": "The energy to part the interface into two relaxed slabs, with the film still strained.", "shortest_distance_across_A": "The shortest distance between an atom of the substrate and one of the film.", "interface_dipole_eV": "How far joining raises the film's levels against the substrate's, from where a common vacuum level puts them.", "standard_errors": "Rough allowances for tied endings, a field in a slab, charge in r²SCAN's bands or a semimetal's gap on the k-mesh. They aren't statistical, and leave out the method's own error."}, "search": ["the learned potential PET-MAD, with D3's dispersion, relaxed 64 placings of 4 pairs of endings, and has a work of separation of 1.02 J/m² for this one", "Cu₂ZnGeTe₄ ends, before relaxing and in one cell of its face, in Te₂, Cu₂ZnGe at 1.6 Å, Te₄ at 3.1 Å (the cut goes through a plane of Te₄, and leaves it partly filled, with Te₂)", "Cd ends, before relaxing and in one cell of its face, in Cd, Cd at 0.4 Å, Cd at 2.3 Å, Cd at 2.7 Å"], "other_endings": ["in the same DFT with Cu₂ZnGeTe₄ ending in another arrangement of the same planes, which ranks 0.14 J/m² behind: electron barrier 0.06 eV, hole barrier 0.33 eV, dipole −1.11 eV and work of separation 0.82 J/m², with a bare ionisation energy of 5.36 eV for Cu₂ZnGeTe₄ and Cd–Cu nearest across (its joined cell's furthest atom, of Cd, moved 2.63 Å; less sure, for charge in r²SCAN's own bands, a rearranged joined cell, a rearranged bare slab and a slab that may have changed form)", "in the same DFT with Cu₂ZnGeTe₄ ending in another arrangement of the same planes and Cd ending in Cd, Cd at 2.0 Å, Cd at 2.3 Å, which ranks 0.19 J/m² behind: electron barrier 0.02 eV, hole barrier 0.37 eV, dipole −0.97 eV and work of separation 0.85 J/m², with a bare ionisation energy of 5.36 eV for Cu₂ZnGeTe₄, a bare work function of 4.02 eV for Cd and Cd–Cu nearest across (its joined cell's furthest atom, of Cd, moved 2.96 Å; less sure, for charge in r²SCAN's own bands, a rearranged joined cell, a rearranged bare slab and the start of a reaction or of mixing)"], "bonding": "shortest distance across 2.65 Å (Cd–Cu, the film's atom first); contacts within 1.17 times their covalent radii and 0.7 Å of both atoms' shortest: Cd–Cu 9.8 per nm² at 2.65–2.86 Å, Cd–Te 7.0 per nm² at 2.80–3.00 Å, Cd–Ge 1.4 per nm² at 2.85 Å", "structure": {"cell_A": [[5.994, 0.0, 0.0], [0.0, 11.93, 0.0], [0.0, 0.0, 50.4]], "symbols": "Te Te Cu Cu Zn Ge Te Te Te Te Cu Cu Zn Ge Te Te Te Te Cu Cu Zn Ge Te Te Te Te Cu Cu Zn Ge Te Te Te Te Cu Cu Zn Ge Te Te Te Te Cu Cu Zn Ge Te Te Te Te Cu Cu Zn Ge Te Te Te Te Cu Cu Zn Ge Te Te Cd Cd Cd Cd Cd Cd Cd Cd Cd Cd Cd Cd Cd Cd Cd Cd Cd Cd Cd Cd Cd Cd Cd Cd Cd Cd Cd Cd Cd Cd Cd Cd Cd Cd Cd Cd Cd Cd Cd Cd", "substrate_atoms": 64, "positions_from_the_learned_potential_A": [[5.0, 1.15, 7.69], [0.99, 11.09, 7.48], [3.01, 5.9, 9.92], [0.44, 9.62, 9.4], [2.9, 0.11, 9.14], [0.54, 3.12, 8.91], [1.39, 7.58, 10.55], [4.64, 4.23, 10.55], [4.41, 10.47, 10.64], [1.52, 1.53, 10.8], [5.96, 11.89, 12.11], [3.03, 3.01, 12.19], [5.92, 5.91, 12.11], [2.98, 8.94, 12.18], [4.5, 1.48, 13.59], [1.43, 10.46, 13.65], [1.56, 4.49, 13.66], [4.49, 7.44, 13.72], [3.0, 5.96, 15.15], [0.0, 8.95, 15.15], [3.0, 0.0, 15.15], [0.0, 2.98, 15.15], [1.5, 7.44, 16.58], [4.43, 4.49, 16.64], [4.56, 10.46, 16.65], [1.49, 1.48, 16.72], [0.0, 0.0, 18.15], [3.0, 2.98, 18.15], [0.0, 5.96, 18.15], [3.0, 8.95, 18.15], [4.5, 1.48, 19.58], [1.43, 10.46, 19.64], [1.56, 4.49, 19.65], [4.49, 7.44, 19.71], [3.0, 5.96, 21.14], [0.0, 8.95, 21.14], [3.0, 0.0, 21.14], [0.0, 2.98, 21.14], [1.5, 7.44, 22.58], [4.43, 4.49, 22.64], [4.56, 10.46, 22.65], [1.49, 1.48, 22.71], [0.0, 0.0, 24.14], [3.0, 2.98, 24.14], [0.0, 5.96, 24.14], [3.0, 8.95, 24.14], [4.5, 1.48, 25.57], [1.43, 10.46, 25.63], [1.56, 4.49, 25.65], [4.49, 7.44, 25.71], [3.03, 5.92, 27.11], [5.92, 9.01, 27.11], [3.04, 11.89, 27.16], [0.04, 2.93, 27.15], [1.57, 7.55, 28.37], [4.39, 4.37, 28.62], [4.55, 10.44, 28.77], [1.5, 1.38, 28.85], [5.75, 0.17, 30.36], [3.08, 2.85, 30.34], [5.98, 6.11, 29.73], [2.67, 9.09, 30.25], [1.47, 4.67, 31.38], [4.51, 7.45, 31.4], [1.72, 0.64, 42.92], [1.75, 3.88, 42.54], [0.2, 1.96, 40.48], [1.72, 11.12, 40.02], [1.71, 3.13, 38.06], [0.18, 0.44, 37.68], [0.2, 4.26, 35.71], [1.91, 1.67, 35.24], [0.73, 0.57, 32.89], [5.49, 2.69, 31.37], [3.22, 6.61, 42.92], [3.25, 9.84, 42.54], [1.7, 7.93, 40.48], [3.22, 5.15, 40.02], [3.2, 9.1, 38.06], [1.65, 6.43, 37.58], [1.48, 10.65, 35.72], [3.1, 8.15, 35.2], [1.6, 6.11, 33.87], [2.31, 10.07, 32.87], [4.72, 0.64, 42.92], [4.74, 3.88, 42.54], [3.2, 1.96, 40.48], [4.72, 11.12, 40.02], [4.7, 3.13, 38.06], [3.26, 0.31, 37.57], [3.16, 4.41, 35.87], [4.93, 1.66, 35.08], [3.51, 0.58, 31.79], [3.32, 3.24, 33.19], [0.22, 6.61, 42.92], [0.25, 9.84, 42.54], [4.7, 7.93, 40.48], [0.22, 5.15, 40.02], [0.21, 9.1, 38.06], [4.68, 6.45, 37.54], [4.47, 10.75, 35.09], [0.06, 8.2, 35.15], [4.64, 5.95, 33.9], [5.42, 10.04, 32.24]], "relaxed_positions_A": [[5.0, 1.15, 7.69], [0.99, 11.09, 7.48], [3.01, 5.9, 9.92], [0.44, 9.62, 9.4], [2.9, 0.11, 9.14], [0.54, 3.12, 8.91], [1.39, 7.58, 10.55], [4.64, 4.23, 10.55], [4.41, 10.47, 10.64], [1.52, 1.53, 10.8], [5.96, 11.89, 12.11], [3.03, 3.01, 12.19], [5.92, 5.91, 12.11], [2.98, 8.94, 12.18], [4.5, 1.48, 13.59], [1.43, 10.46, 13.65], [1.56, 4.49, 13.66], [4.49, 7.44, 13.72], [3.0, 5.96, 15.15], [0.0, 8.95, 15.15], [3.0, 0.0, 15.15], [0.0, 2.98, 15.15], [1.5, 7.44, 16.58], [4.43, 4.49, 16.64], [4.56, 10.46, 16.65], [1.49, 1.48, 16.72], [0.0, 0.0, 18.15], [3.0, 2.98, 18.15], [0.0, 5.96, 18.15], [3.0, 8.95, 18.15], [4.5, 1.48, 19.58], [1.43, 10.46, 19.64], [1.56, 4.49, 19.65], [4.49, 7.44, 19.71], [3.0, 5.96, 21.14], [0.0, 8.95, 21.14], [3.0, 0.0, 21.14], [0.0, 2.98, 21.14], [1.5, 7.44, 22.58], [4.43, 4.49, 22.64], [4.56, 10.46, 22.65], [1.49, 1.48, 22.71], [0.0, 0.0, 24.14], [3.0, 2.98, 24.14], [0.0, 5.96, 24.14], [3.0, 8.95, 24.14], [4.5, 1.48, 25.57], [1.43, 10.46, 25.63], [1.56, 4.49, 25.65], [4.49, 7.44, 25.71], [3.04, 5.91, 27.1], [5.92, 9.0, 27.11], [3.06, 11.88, 27.17], [0.06, 2.91, 27.16], [1.6, 7.56, 28.36], [4.42, 4.39, 28.61], [4.58, 10.45, 28.78], [1.55, 1.38, 28.88], [5.85, 0.09, 30.39], [3.12, 2.89, 30.31], [6.0, 6.15, 29.73], [2.67, 9.12, 30.27], [1.49, 4.67, 31.34], [4.55, 7.52, 31.41], [1.67, 0.7, 42.96], [1.7, 3.93, 42.58], [0.15, 2.02, 40.52], [1.67, 11.17, 40.07], [1.66, 3.19, 38.11], [0.17, 0.46, 37.68], [0.12, 4.31, 35.79], [1.79, 1.73, 35.32], [0.81, 0.6, 32.92], [5.54, 2.66, 31.37], [3.17, 6.66, 42.96], [3.2, 9.9, 42.58], [1.65, 7.98, 40.52], [3.17, 5.21, 40.07], [3.16, 9.15, 38.11], [1.61, 6.46, 37.63], [1.46, 10.6, 35.69], [3.04, 8.04, 35.28], [1.55, 6.01, 33.89], [2.37, 10.1, 32.94], [4.67, 0.7, 42.96], [4.7, 3.93, 42.58], [3.15, 2.02, 40.52], [4.67, 11.17, 40.07], [4.65, 3.19, 38.11], [3.22, 0.36, 37.56], [3.13, 4.39, 35.85], [4.84, 1.61, 35.13], [3.55, 0.52, 31.72], [3.31, 3.13, 33.16], [0.18, 6.66, 42.96], [0.2, 9.9, 42.58], [4.65, 7.98, 40.52], [0.17, 5.21, 40.07], [0.16, 9.15, 38.11], [4.63, 6.44, 37.59], [4.47, 10.63, 35.26], [0.02, 8.04, 35.29], [4.59, 5.89, 33.83], [5.4, 10.1, 32.43]], "largest_force_eV_per_A": 0.043}, "notes_on_the_results": {"known_limit": "Against measurements of liquid metals on crystals with a gap, this method's works of separation did worse than predicting no change. They are those of ideal, clean faces, and can be many times the measured ones, above all on diamond, SiC and nitrides. Our DFT code often warns that a k-mesh, which is shifted off Γ, lacks the crystal's symmetry. For 107 bulk crystals with that warning, the HSE06 gaps were within 0.1 eV of VASP's. Its effect on the slabs is untested. ", "warnings": ["Cu₂ZnGeTe₄'s bare levels, and so the dipole, are those of its partly filled plane, and may be far from a real surface's. So may the line-up, where the crystals hardly bond.", "The Fermi level has reached r²SCAN's own conduction band, whose carriers hold it back, so the barriers are less sure. The edges are read just behind the relaxed atoms.", "The joined cell has rearranged, moving an atom of Cd in Cd by 2.1 Å, and another search could end elsewhere.", "The crystals have begun to react or mix, and the values include that. These atoms have lost at least half of their shortest bonds to their own crystal, and are bonded to the other: 1 Cd of Cd (from Cd to Cu).", "Alone, the slab of Cu₂ZnGeTe₄ has rearranged, moving an atom of Cu by 1.3 Å. Its bare levels are that slab's, and the work is measured against it.", "Alone, the slab of Cd has rearranged, moving an atom of Cd by 2.4 Å, much as in the joined cell. Its bare levels are that slab's, and the work is measured against it.", "In the joined cell, through much of the slab of Cd, some distances between neighbours have changed by about 0.5 Å beyond any strain, so it may no longer have the structure that is named."]}, "run_times": ["structure search with the learned potential PET-MAD and D3 (104 atoms): 313 s on 16 vCPUs (AMD EPYC).", "r²SCAN+rVV10 potentials and edges of a bulk crystal in our DFT code (8 atoms): 10 s on 16 vCPUs (AMD EPYC).", "HSE06 band edges of a bulk crystal in our DFT code (8 atoms): 16 s on 16 vCPUs (AMD EPYC).", "r²SCAN+rVV10 relaxation of a slab in our DFT code, 7 runs (40 to 104 atoms): 121 to 1,760 s each on 16 vCPUs (AMD EPYC, Intel Xeon).", "r²SCAN+rVV10 single point of a slab in our DFT code, 3 runs (104 atoms): 239 to 353 s each on 60 vCPUs (Intel Xeon).", "r²SCAN+rVV10 single point of a slab in our DFT code, 4 runs (40 to 64 atoms): 81 to 221 s each on 16 vCPUs (AMD EPYC)."]}